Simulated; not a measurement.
{"property": "how strain changes a point defect's energies", "host": "orthorhombic Si2N2O", "formula": "Si2N2O", "defect": "B on a site of Si paired with P on a site of Si", "symbol": "B_Si–P_Si", "method": "Plane-wave PAW DFT, in a supercell of 160 sites with one k-point away from Γ, Gaussian smearing of 0.01 eV and no symmetry, at 0 K and without vibrations, dispersion or spin–orbit coupling. Each charge starts from its own lowest site, structure and spin, which a search of many sites, rebonded shapes and random moves had found in r²SCAN and HSE06, without strain and with an older build. HSE06 relaxed the atoms to 0.005 eV/Å without strain, and to 0.01 at each strain of the series. DD-r²SCAN and r²SCAN each moved the atoms again, without strain. Each method has its own lattice and elastic constants, and its cutoff's middle is 510 eV in HSE06, 570 eV in DD-r²SCAN and 570 eV in r²SCAN. DD-r²SCAN is a dielectric-dependent global hybrid on r²SCAN, whose 31.1% of exact exchange is the inverse of r²SCAN's optical permittivity. Each relaxed cell was searched for lower electronic states, with an open shell's net spin held. A strained one starts from the unstrained structure and magnetic order, so another form may come lower under strain. Dipoles come from the stress less the perfect supercell's, averaged over the defect's own symmetry. Charged formation energies have Kumagai and Oba's correction, with r²SCAN's static permittivity and its slope in the strain. Their dipoles take the band edge's own slope, in place of the program's estimated offset.", "known_error": "Against measurements, and as a share of their mean size, HSE06 missed the volumes of 12 dopants in Si, Ge, GaAs and diamond by 20% on average, the pressure shifts of 16 levels in Si, Ge, GaAs and InP by 19%, and the traceless dipoles of 6 defects in Si and diamond by 26%, with every clear sign right. Most of those levels' shifts are largely the band's own. No other host was checked, and so no oxide or nitride.", "definitions": "Strain and stress are positive in tension. The conventional cell's a lies along x and its b in the plane of x and y, and tensors are listed as xx, yy, zz, yz, xz and xy. The elastic dipole is minus the formation energy's slope in the strain, with the atoms' chemical potentials fixed. The relaxation volume is that energy's slope in the pressure, where 1 Å³ is 6.24 meV/GPa. It's the crystal's change of volume at a fixed number of sites. An atom's listed neighbours are only its nearest, and may leave out bonds that are over about a tenth longer. A charged defect's values depend on where its electrons go, and have the Fermi level tied to the valence band's top unless they name the conduction band. Where a strain splits either edge, dipoles and slopes take its mean, while the series takes the highest valence state and the lowest conduction one. Under biaxial strain the crystal is a film on the named plane with a free face, and under uniaxial stress a bar along the named direction with free sides, both by linear elasticity. The values hold only for the printed form and its copies under the host's symmetry. Any form on an unlike site or along an unlike bond wasn't strained, though it can lie close in energy and have slopes of the other sign.", "notes": ["At the charge -2: In the search this pair lay above its separated parts at every Fermi level, so it isn't bound, and would last only while they can't move.", "By the search it can also take the charge -4, at which it wasn't strained.", "All the methods share a supercell and k-point that needn't have the host's symmetry. Where an unpaired electron has nearly equal orbitals to choose from, that can pick one or turn the dipole.", "At a biaxial strain of -2% in HSE06, the charge 0 may have changed its form, as an atom moved 0.46 Å and its energy is 17 meV lower than the stresses account for."], "host_crystal": {"space_group": "Cmc2_1", "a_b_c_Å": {"HSE06": [8.887, 5.506, 4.857], "DD-r²SCAN": [8.832, 5.474, 4.829], "r²SCAN": [8.885, 5.501, 4.856]}, "volume_per_atom_Å3": {"HSE06": 11.88, "DD-r²SCAN": 11.67, "r²SCAN": 11.87}, "bulk_modulus_GPa": {"HSE06": 143, "DD-r²SCAN": 147, "r²SCAN": 134}, "elastic_constants_in_HSE06_GPa": {"C11": 337, "C12": 91, "C13": 59, "C22": 260, "C23": 39, "C33": 337, "C44": 143, "C55": 64, "C66": 80}, "band_gap_eV": {"HSE06": 6.59, "DD-r²SCAN": 8.2, "r²SCAN": 5.63}, "gap_under_pressure_meV_per_GPa": {"HSE06": 57.8, "DD-r²SCAN": 63.2, "r²SCAN": 66.4}, "dipole_to_add_per_unit_charge_for_the_conduction_band_in_HSE06_eV": [11.1, 5.8, 9.1, 0.0, 0.0, 0.0]}, "states": [{"charge": 1, "net_spin_μB": 1, "structure_in_HSE06": {"point_group_within_0.04_Å": "1", "in_words": "One P has 1 O at 1.56 Å and 3 N at 1.63 to 1.66 Å, and lies on a site of Si, which in the perfect crystal has 4 neighbours at a mean 1.70 Å. One B has 1 O at 1.43 Å and 3 N at 1.54 to 1.66 Å, and lies on a site of Si, which in the perfect crystal has 4 neighbours at a mean 1.70 Å. The largest moments, in μB, are 0.70 on N.", "nearest_atoms_Å": ["P 0.01 0.80 -1.15", "B -0.01 -0.80 1.15", "O -1.42 -1.03 1.12", "N 0.83 -1.94 0.53", "O -1.50 1.12 -1.39", "N 0.37 0.62 0.43", "N 0.35 -0.60 -1.93", "N 0.39 -0.62 2.75", "N 0.84 2.02 -1.89"]}, "Bader_charges_and_volumes_in_HSE06": "P +3.69 e and 3.3 Å³; B +2.33 e and 1.6 Å³; the perfect host's N -2.39 e and 17.4 Å³; the perfect host's O -1.69 e and 17.7 Å³; the perfect host's Si +3.24 e and 3.0 Å³", "elastic_dipole_eV": {"HSE06": [-19.0, -13.6, -14.2, -0.6, -1.6, 1.2], "DD-r²SCAN": [-19.7, -13.7, -14.2, -0.7, -1.6, 1.3], "r²SCAN": [-17.8, -12.9, -14.4, -0.6, -1.3, 1.0]}, "relaxation_volume_Å3": {"HSE06": -17.0, "DD-r²SCAN": -16.8, "r²SCAN": -17.6}, "relaxation_volume_with_the_Fermi_level_at_the_conduction_band_Å3": {"HSE06": -7.8, "DD-r²SCAN": -6.7, "r²SCAN": -6.9}, "slopes_of_the_formation_energy": {"meV_per_%_of_biaxial_strain": {"(0 0 1)": {"HSE06": 285, "DD-r²SCAN": 295, "r²SCAN": 272}}, "meV_per_%_of_strain_under_uniaxial_stress": {"[1 0 0]": {"HSE06": 126, "DD-r²SCAN": 134, "r²SCAN": 121}}}}, {"charge": 0, "net_spin_μB": 0, "structure_in_HSE06": {"point_group_within_0.1_Å": "1", "in_words": "One B has 3 N at 1.48 to 1.49 Å, and lies 0.56 Å from a site of Si, which in the perfect crystal has 4 neighbours at a mean 1.70 Å. One P has 1 O at 1.47 Å and 3 N at 1.67 to 1.68 Å, and lies on a site of Si, which in the perfect crystal has 4 neighbours at a mean 1.70 Å.", "nearest_atoms_Å": ["B 1.85 -0.06 0.03", "P -1.86 0.06 -0.03", "O -0.45 0.37 -0.28", "N 2.26 1.17 -0.70", "N 1.81 -1.35 -0.71", "N 1.82 -0.12 1.51", "N -2.29 -0.11 1.58", "N -2.85 1.23 -0.72", "N -2.29 -1.40 -0.73"]}, "Bader_charges_and_volumes_in_HSE06": "B +2.30 e and 1.9 Å³; P +3.67 e and 3.3 Å³", "elastic_dipole_eV": {"HSE06": [2.3, -8.2, -12.1, 0.4, 0.6, -1.1], "DD-r²SCAN": [2.1, -8.2, -12.4, 0.5, 0.6, -1.0], "r²SCAN": [2.5, -7.5, -11.7, 0.4, 0.6, -1.1]}, "relaxation_volume_Å3": {"HSE06": -7.6, "DD-r²SCAN": -7.6, "r²SCAN": -7.5}, "slopes_of_the_formation_energy": {"meV_per_%_of_biaxial_strain": {"(0 0 1)": {"HSE06": 23, "DD-r²SCAN": 28, "r²SCAN": 21}}, "meV_per_%_of_strain_under_uniaxial_stress": {"[1 0 0]": {"HSE06": -67, "DD-r²SCAN": -64, "r²SCAN": -62}}}}, {"charge": -2, "net_spin_μB": 0, "structure_in_HSE06": {"point_group_within_0.1_Å": "1", "in_words": "One B has 1 O at 1.52 Å and 3 N at 1.57 to 1.60 Å, and lies on a site of Si, which in the perfect crystal has 4 neighbours at a mean 1.70 Å. One P lies between the sites, with 1 O at 1.57 Å and 2 N at 1.81 Å. A site of Si, which in the perfect crystal has 4 neighbours at a mean 1.70 Å, is empty, with 3 N at 1.64 to 1.82 Å and 1 O at 1.75 Å from its middle. The host's other largest moves are O by 0.36 Å.", "nearest_atoms_Å": ["B 1.91 -0.37 -0.15", "P -0.60 0.65 0.30", "O 0.41 -0.30 -0.42", "N 2.30 -1.71 -0.87", "N 2.20 -0.45 1.40", "N 2.66 0.86 -0.85", "N -1.98 1.03 -0.82", "N -1.52 -0.29 1.55", "N -1.76 -1.87 -0.93"]}, "Bader_charges_and_volumes_in_HSE06": "B +2.31 e and 1.6 Å³; P +2.14 e and 13.2 Å³", "elastic_dipole_eV": {"HSE06": [0.2, 2.7, -3.6, 7.1, -2.2, 0.3], "DD-r²SCAN": [1.0, 3.6, -3.6, 7.5, -2.4, 0.2], "r²SCAN": [2.0, 5.0, -2.3, 7.0, -2.3, 0.1]}, "relaxation_volume_Å3": {"HSE06": 0.0, "DD-r²SCAN": 0.7, "r²SCAN": 2.3}, "relaxation_volume_with_the_Fermi_level_at_the_conduction_band_Å3": {"HSE06": -18.6, "DD-r²SCAN": -19.6, "r²SCAN": -19.0}, "slopes_of_the_formation_energy": {"meV_per_%_of_biaxial_strain": {"(0 0 1)": {"HSE06": -39, "DD-r²SCAN": -56, "r²SCAN": -76}}, "meV_per_%_of_strain_under_uniaxial_stress": {"[1 0 0]": {"HSE06": 2, "DD-r²SCAN": -4, "r²SCAN": -7}}}}], "levels": [{"transition": "(+1/0)", "notes": ["These charges' lowest forms are different centres, on unlike sites, along unlike axes or with their parts exchanged. So this level and its shifts hold only if the defect can move from one to the other.", "In r²SCAN it lies outside the gap."], "above_the_valence_band_eV": {"HSE06": 0.23, "DD-r²SCAN": 1.2, "r²SCAN": -0.26}, "growth_of_its_distance_from_the_valence_band_meV_per_GPa": {"HSE06": 59, "DD-r²SCAN": 57, "r²SCAN": 63}, "growth_of_its_distance_from_the_conduction_band_meV_per_GPa": {"HSE06": -1, "DD-r²SCAN": 6, "r²SCAN": 3}}, {"transition": "(0/-2)", "above_the_valence_band_eV": {"HSE06": 5.25, "DD-r²SCAN": 6.27, "r²SCAN": 4.55}, "growth_of_its_distance_from_the_valence_band_meV_per_GPa": {"HSE06": 24, "DD-r²SCAN": 26, "r²SCAN": 30}, "growth_of_its_distance_from_the_conduction_band_meV_per_GPa": {"HSE06": 34, "DD-r²SCAN": 37, "r²SCAN": 36}}], "agreement_of_the_methods": "Each of the defect's volumes and slopes has 3 methods. Of the 14 that aren't close to zero, they differ on the sign of 2 (the volume of the charge -2 and the shift of (+1/0) from the conduction band), and their range is a median 10% of the largest size. They agree on the order of the charges' volumes.", "series_in_HSE06": {"hydrostatic_pressure": {"volume_change_%": [-1.5, 0.0, 1.5], "pressure_GPa": [2.08, 0.0, -2.21], "band_gap_eV": [6.716, 6.587, 6.467], "charge_+1": {"change_in_formation_energy_meV": [-225, 0, 226], "the_same_at_the_conduction_band_meV": [-96, 0, 106], "mean_distance_from_P_to_its_1_nearest_O_Å": [1.556, 1.558, 1.561], "mean_distance_from_B_to_its_1_nearest_O_Å": [1.431, 1.434, 1.436]}, "charge_0": {"change_in_formation_energy_meV": [-100, 0, 102], "mean_distance_from_B_to_its_3_nearest_N_Å": [1.482, 1.485, 1.489], "mean_distance_from_P_to_its_1_nearest_O_Å": [1.469, 1.469, 1.468]}, "charge_-2": {"change_in_formation_energy_meV": [11, 0, 12], "mean_distance_from_B_to_its_1_nearest_O_Å": [1.515, 1.522, 1.529], "mean_distance_from_P_to_its_1_nearest_O_Å": [1.567, 1.569, 1.572]}, "(+1/0)_between_different_centres_above_the_valence_band_eV": [0.353, 0.228, 0.104], "(0/-2)_above_the_valence_band_eV": [5.31, 5.254, 5.209]}, "biaxial_strain_on_(0 0 1)": {"strain_%": [-2.0, -1.0, 0.0, 1.0, 2.0], "stress_GPa": [-6.86, -3.59, 0.0, 3.87, 7.85], "volume_change_per_unit_strain": 1.71, "band_gap_eV": [6.892, 6.735, 6.587, 6.447, 6.306], "rise_of_the_valence_top_beyond_its_mean_slope_meV": [-27, -7, 0, -6, -22], "charge_+1": {"change_in_formation_energy_meV": [-555, -282, 0, 281, 555], "the_same_at_the_conduction_band_meV": [-251, -134, 0, 141, 274], "mean_distance_from_P_to_its_1_nearest_O_Å": [1.55, 1.553, 1.558, 1.565, 1.571], "mean_distance_from_B_to_its_1_nearest_O_Å": [1.419, 1.426, 1.434, 1.442, 1.451]}, "charge_0": {"change_in_formation_energy_meV": [-151, -30, 0, 16, 15], "mean_distance_from_B_to_its_3_nearest_N_Å": [1.548, 1.487, 1.485, 1.486, 1.49], "mean_distance_from_P_to_its_1_nearest_O_Å": [1.505, 1.471, 1.469, 1.468, 1.468]}, "charge_-2": {"change_in_formation_energy_meV": [185, 64, 0, -23, -31], "mean_distance_from_B_to_its_1_nearest_O_Å": [1.492, 1.507, 1.522, 1.539, 1.558], "mean_distance_from_P_to_its_1_nearest_O_Å": [1.559, 1.564, 1.569, 1.574, 1.578]}, "(+1/0)_between_different_centres_above_the_valence_band_eV": [0.632, 0.48, 0.228, -0.038, -0.312], "notes": ["At +1% and +2%, (+1/0) lies in the valence band, so the charge +1 isn't stable in the gap there, though the supercell holds it."], "(0/-2)_above_the_valence_band_eV": [5.422, 5.301, 5.254, 5.235, 5.231]}, "uniaxial_stress_along_[1 0 0]": {"strain_%": [-1.0, 0.0, 1.0], "stress_GPa": [-2.97, 0.0, 3.0], "volume_change_per_unit_strain": 0.53, "band_gap_eV": [6.659, 6.587, 6.501], "charge_+1": {"change_in_formation_energy_meV": [-125, 0, 125], "the_same_at_the_conduction_band_meV": [-53, 0, 39], "mean_distance_from_P_to_its_1_nearest_O_Å": [1.554, 1.558, 1.563], "mean_distance_from_B_to_its_1_nearest_O_Å": [1.426, 1.434, 1.441]}, "charge_0": {"change_in_formation_energy_meV": [59, 0, -74], "mean_distance_from_B_to_its_3_nearest_N_Å": [1.489, 1.485, 1.482], "mean_distance_from_P_to_its_1_nearest_O_Å": [1.47, 1.469, 1.468]}, "charge_-2": {"change_in_formation_energy_meV": [-4, 0, -2], "mean_distance_from_B_to_its_1_nearest_O_Å": [1.511, 1.522, 1.534], "mean_distance_from_P_to_its_1_nearest_O_Å": [1.566, 1.569, 1.572]}, "(+1/0)_between_different_centres_above_the_valence_band_eV": [0.412, 0.228, 0.029], "(0/-2)_above_the_valence_band_eV": [5.223, 5.254, 5.29]}}, "run_times": ["HSE06 relaxation and search for lower states of the perfect supercell, in the DFT code (160 atoms): 24 s on one H200.", "HSE06 relaxation and search for lower states, in the DFT code, 4 runs (160 atoms): 26 to 33 s each on one H100.", "HSE06 relaxations and searches for lower states under strain of the perfect supercell, in the DFT code, 3 runs (160 atoms): 44 to 80 s each on one H200.", "HSE06 relaxations and searches for lower states under strain, in the DFT code, 3 runs (160 atoms): 157 to 181 s each on one H100.", "DD-r²SCAN relaxation and search for lower states of the perfect supercell, in the DFT code (160 atoms): 47 s on one H200.", "DD-r²SCAN relaxation and search for lower states, in the DFT code, 3 runs (160 atoms): 36 to 44 s each on one H100.", "r²SCAN relaxation and search for lower states of the perfect supercell, in the DFT code (160 atoms): 101 s on 8 vCPUs (AMD EPYC).", "r²SCAN relaxation and search for lower states, in the DFT code, 3 runs (160 atoms): 144 to 254 s each on 8 vCPUs (AMD EPYC 9755)."]}